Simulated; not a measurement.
{"formula": "Y3ZrBi5", "space_group": "P6_3/mcm", "property": "plasma frequency and Fermi velocity", "method": {"name": "r²SCAN+rVV10", "program": "The DFT code and BoltzTraP2 26.3.1", "known_error": "In our tests on 28 metals, its plasma frequencies missed the measured ones by 13% in the median and were mostly too high, most of all in the magnets Fe and FeSn, at 1.7 and 2.6 times the measured."}, "notes": ["BoltzTraP2 interpolated the bands from 1575 irreducible k-points. The sums over the Fermi surface are at 300 K, without spin–orbit coupling. The plasma frequency is Drude's, unscreened. All electrons are taken to have one mean free path λ, which isn't calculated. Correlations that make electrons heavier are left out."], "values": {"plasma_frequency_eV": 3.13, "rms_fermi_velocity_1e5_m_per_s": 5.15, "resistivity_times_mean_free_path_1e-16_ohm_m2": 31.1, "lowest_plasma_frequency_eV": 1.91, "highest_plasma_frequency_eV": 4.7, "resistivity_times_mean_free_path_along_best_axis_1e-16_ohm_m2": 16.8, "resistivity_times_mean_free_path_along_worst_axis_1e-16_ohm_m2": 53.8}, "structure": {"cell": {"a": 9.51, "c": 6.379}, "sites": [["Y", "6g", 0.3804, 0, 0.25], ["Zr", "2b", 0, 0, 0], ["Bi", "4d", "1/3", "2/3", 0], ["Bi", "6g", 0.7301, 0, 0.25]], "relaxed_in": "r²SCAN+rVV10", "starting_structure": "a guess, made by putting other elements into another crystal's structure, and relaxing or resizing it with learned potentials"}, "ground_state": {"method": "r²SCAN+rVV10", "program": "dft", "energy_above_hull_meV_per_atom": 70, "magnetic_order": "none"}, "notes_on_the_results": {"notes": ["The plasma frequency is 1.91 eV in the ab plane and 4.70 along c, with a root mean square of 3.13. On their own k-mesh, these sums have 0.39 states per eV and atom at the Fermi level.", "The resistivity times λ is 53.8 × 10⁻¹⁶ Ω m² in the ab plane and 16.8 along c, with a harmonic mean of 31.1."]}, "run_times": {"this_property": ["r²SCAN+rVV10 single point with band energies, 12 runs (18 atoms, 96 k-points): from 11 s (bands at 25 k-points) to 87 s (bands at 788 k-points) on 16 vCPUs, summing to 10 min.", "BoltzTraP2, band interpolation and Boltzmann transport, 6 runs (18 atoms, 7 bands): from 2 s (112 irreducible k-points) to 22 s (1,575 irreducible k-points) on 4 vCPUs (AMD EPYC), summing to 40 s.", "Together these used 2.7 vCPU-hours."]}}